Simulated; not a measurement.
{"property": "how strain changes a point defect's energies", "host": "3C-SiC", "formula": "SiC", "defect": "Al on a site of Si paired with B on a site of C", "symbol": "Al_Si–B_C", "method": "Plane-wave PAW DFT, in a supercell of 256 sites with one k-point away from Γ, Gaussian smearing of 0.01 eV and no symmetry, at 0 K and without vibrations, dispersion or spin–orbit coupling. Each charge starts from its own lowest site, structure and spin, which a search of many sites, rebonded shapes and random moves had found in r²SCAN and HSE06, without strain and with an older build. HSE06 relaxed the atoms to 0.005 eV/Å without strain, and to 0.01 at each strain of the series. DD-r²SCAN and r²SCAN each moved the atoms again, without strain. Each method has its own lattice and elastic constants, and its cutoff's middle is 390 eV in HSE06, 450 eV in DD-r²SCAN and 450 eV in r²SCAN. DD-r²SCAN is a dielectric-dependent global hybrid on r²SCAN, whose 15.3% of exact exchange is the inverse of r²SCAN's optical permittivity. G₀W₀ gives only the slope of the host's gap, on r²SCAN's orbitals and lattice and among 6×6×6 k-points. Each relaxed cell was searched for lower electronic states, with an open shell's net spin held. A strained one starts from the unstrained structure and magnetic order, so another form may come lower under strain. Dipoles come from the stress less the perfect supercell's, averaged over the defect's own symmetry. Charged formation energies have Kumagai and Oba's correction, with r²SCAN's static permittivity and its slope in the strain. Their dipoles take the band edge's own slope, in place of the program's estimated offset.", "known_error": "Against measurements, and as a share of their mean size, HSE06 missed the volumes of 12 dopants in Si, Ge, GaAs and diamond by 20% on average, the pressure shifts of 16 levels in Si, Ge, GaAs and InP by 19%, and the traceless dipoles of 6 defects in Si and diamond by 26%, with every clear sign right. Most of those levels' shifts are largely the band's own. No other host was checked, and so no oxide or nitride.", "definitions": "Strain and stress are positive in tension. The conventional cell's a lies along x and its b in the plane of x and y, and tensors are listed as xx, yy, zz, yz, xz and xy. The elastic dipole is minus the formation energy's slope in the strain, with the atoms' chemical potentials fixed. The relaxation volume is that energy's slope in the pressure, where 1 Å³ is 6.24 meV/GPa. It's the crystal's change of volume at a fixed number of sites. An atom's listed neighbours are only its nearest, and may leave out bonds that are over about a tenth longer. A charged defect's values depend on where its electrons go, and have the Fermi level tied to the valence band's top unless they name the conduction band. Where a strain splits either edge, dipoles and slopes take its mean, while the series takes the highest valence state and the lowest conduction one. Under biaxial strain the crystal is a film on the named plane with a free face, and under uniaxial stress a bar along the named direction with free sides, both by linear elasticity. Slopes are for the printed orientation under each equivalent plane or direction. The series takes at each sign the one that lowers the energy most, as if the defect could turn. Each charge is oriented and turned by itself, so the difference of two charges' printed slopes needn't be a level's.", "notes": ["At the charge -2: In the search this pair lay above its separated parts at every Fermi level, so it isn't bound, and would last only while they can't move."], "host_crystal": {"space_group": "F-43m", "a_b_c_Å": {"HSE06": [4.349, 4.349, 4.349], "DD-r²SCAN": [4.344, 4.344, 4.344], "r²SCAN": [4.357, 4.357, 4.357]}, "volume_per_atom_Å3": {"HSE06": 10.28, "DD-r²SCAN": 10.25, "r²SCAN": 10.34}, "bulk_modulus_GPa": {"HSE06": 232, "DD-r²SCAN": 235, "r²SCAN": 226}, "elastic_constants_in_HSE06_GPa": {"C11": 416, "C12": 140, "C44": 259}, "band_gap_eV": {"HSE06": 2.22, "DD-r²SCAN": 2.6, "r²SCAN": 1.72}, "gap_under_pressure_meV_per_GPa": {"HSE06": -2.6, "DD-r²SCAN": -1.9, "r²SCAN": -2.8, "G₀W₀": -0.7}, "dipole_to_add_per_unit_charge_for_the_conduction_band_in_HSE06_eV": [-0.6, -0.6, -0.6, 0.0, 0.0, 0.0]}, "states": [{"charge": 0, "net_spin_μB": 0, "structure_in_HSE06": {"point_group_within_0.04_Å": "3m", "in_words": "One B has 3 Si at 1.93 Å, and lies 0.32 Å from a site of C, which in the perfect crystal has 4 neighbours at a mean 1.88 Å. One Al has 3 C at 1.93 Å, and lies 0.17 Å from a site of Si, which in the perfect crystal has 4 neighbours at a mean 1.88 Å.", "nearest_atoms_Å": ["B 0.68 -0.68 -0.68", "Al -0.68 0.68 0.68", "C -1.71 -0.58 1.71", "Si 1.64 0.69 -1.64", "C -1.71 1.71 -0.58", "Si 1.64 -1.64 0.69", "Si -0.69 -1.64 -1.64", "C 0.58 1.71 1.71"]}, "Bader_charges_and_volumes_in_HSE06": "B -2.17 e and 17.0 Å³; Al +2.29 e and 4.8 Å³; the perfect host's C -2.86 e and 16.3 Å³; the perfect host's Si +2.86 e and 4.3 Å³", "elastic_dipole_eV": {"HSE06": [12.1, 12.1, 12.1, -4.8, 4.8, 4.8], "DD-r²SCAN": [12.3, 12.3, 12.3, -4.9, 4.9, 4.9], "r²SCAN": [11.6, 11.6, 11.6, -5.0, 5.0, 5.0]}, "relaxation_volume_Å3": {"HSE06": 8.3, "DD-r²SCAN": 8.4, "r²SCAN": 8.2}, "slopes_of_the_formation_energy": {"meV_per_%_of_biaxial_strain": {"(0 0 1), (0 1 0), (1 0 0)": {"HSE06": -160, "DD-r²SCAN": -165, "r²SCAN": -158}}, "meV_per_%_of_strain_under_uniaxial_stress": {"[1 1 0], [0 1 -1], [1 0 1]": {"HSE06": -130, "DD-r²SCAN": -134, "r²SCAN": -131}, "[1 -1 0], [1 0 -1], [0 1 1]": {"HSE06": -39, "DD-r²SCAN": -41, "r²SCAN": -37}}}}, {"charge": -1, "net_spin_μB": 1, "structure_in_HSE06": {"point_group_within_0.04_Å": "3m", "in_words": "One B has 3 Si at 1.91 Å and 1 Al at 2.12 Å, and lies 0.16 Å from a site of C, which in the perfect crystal has 4 neighbours at a mean 1.88 Å. One Al has 3 C at 1.96 Å and 1 B at 2.12 Å, and lies on a site of Si, which in the perfect crystal has 4 neighbours at a mean 1.88 Å. The largest moments, in μB, are 0.34 on B and 0.16 on Al.", "nearest_atoms_Å": ["B 0.61 -0.61 -0.61", "Al -0.61 0.61 0.61", "Si 1.64 0.63 -1.64", "Si 1.64 -1.64 0.63", "Si -0.63 -1.64 -1.64", "C -1.71 -0.59 1.71", "C -1.71 1.71 -0.59", "C 0.59 1.71 1.71"]}, "Bader_charges_and_volumes_in_HSE06": "B -2.55 e and 17.6 Å³; Al +2.31 e and 4.4 Å³", "elastic_dipole_eV": {"HSE06": [12.3, 12.3, 12.3, -3.0, 3.0, 3.0], "DD-r²SCAN": [12.5, 12.5, 12.5, -3.0, 3.0, 3.0], "r²SCAN": [11.9, 11.9, 11.9, -3.0, 3.0, 3.0]}, "relaxation_volume_Å3": {"HSE06": 8.5, "DD-r²SCAN": 8.5, "r²SCAN": 8.4}, "relaxation_volume_with_the_Fermi_level_at_the_conduction_band_Å3": {"HSE06": 8.9, "DD-r²SCAN": 8.8, "r²SCAN": 8.9}, "slopes_of_the_formation_energy": {"meV_per_%_of_biaxial_strain": {"(0 0 1), (0 1 0), (1 0 0)": {"HSE06": -163, "DD-r²SCAN": -168, "r²SCAN": -161}}, "meV_per_%_of_strain_under_uniaxial_stress": {"[1 1 0], [0 1 -1], [1 0 1]": {"HSE06": -114, "DD-r²SCAN": -118, "r²SCAN": -113}, "[1 -1 0], [1 0 -1], [0 1 1]": {"HSE06": -58, "DD-r²SCAN": -61, "r²SCAN": -58}}}}, {"charge": -2, "net_spin_μB": 0, "structure_in_HSE06": {"point_group_within_0.04_Å": "3m", "in_words": "One B has 3 Si at 1.87 Å and 1 Al at 1.99 Å, and lies on a site of C, which in the perfect crystal has 4 neighbours at a mean 1.88 Å. One Al has 3 C at 1.99 Å and 1 B at 1.99 Å, and lies on a site of Si, which in the perfect crystal has 4 neighbours at a mean 1.88 Å.", "nearest_atoms_Å": ["B -0.58 0.58 -0.58", "Al 0.58 -0.58 0.58", "Si -1.63 1.63 0.56", "Si -1.63 -0.56 -1.63", "Si 0.56 1.63 -1.63", "C 1.72 -1.72 -0.58", "C 1.72 0.58 1.72", "C -0.58 -1.72 1.72"]}, "Bader_charges_and_volumes_in_HSE06": "B -2.97 e and 18.0 Å³; Al +2.32 e and 4.2 Å³", "elastic_dipole_eV": {"HSE06": [13.4, 13.4, 13.4, 0.3, -0.3, 0.3], "DD-r²SCAN": [13.6, 13.6, 13.6, 0.3, -0.3, 0.3], "r²SCAN": [12.9, 12.9, 12.9, 0.3, -0.3, 0.3]}, "relaxation_volume_Å3": {"HSE06": 9.2, "DD-r²SCAN": 9.3, "r²SCAN": 9.1}, "relaxation_volume_with_the_Fermi_level_at_the_conduction_band_Å3": {"HSE06": 10.0, "DD-r²SCAN": 9.9, "r²SCAN": 10.0}, "slopes_of_the_formation_energy": {"meV_per_%_of_biaxial_strain": {"(0 0 1), (0 1 0), (1 0 0)": {"HSE06": -177, "DD-r²SCAN": -184, "r²SCAN": -175}}, "meV_per_%_of_strain_under_uniaxial_stress": {"[1 1 0], [1 0 -1], [0 1 1]": {"HSE06": -97, "DD-r²SCAN": -101, "r²SCAN": -96}, "[1 -1 0], [0 1 -1], [1 0 1]": {"HSE06": -91, "DD-r²SCAN": -94, "r²SCAN": -90}}}}], "levels": [{"transition": "(0/-1)", "above_the_valence_band_eV": {"HSE06": 1.04, "DD-r²SCAN": 1.07, "r²SCAN": 0.65}, "growth_of_its_distance_from_the_valence_band_meV_per_GPa": {"HSE06": 1, "DD-r²SCAN": 1, "r²SCAN": 1}, "growth_of_its_distance_from_the_conduction_band_meV_per_GPa": {"HSE06": -3, "DD-r²SCAN": -3, "r²SCAN": -4}}, {"transition": "(-1/-2)", "above_the_valence_band_eV": {"HSE06": 2.05, "DD-r²SCAN": 2.24, "r²SCAN": 1.7}, "growth_of_its_distance_from_the_valence_band_meV_per_GPa": {"HSE06": 5, "DD-r²SCAN": 5, "r²SCAN": 4}, "growth_of_its_distance_from_the_conduction_band_meV_per_GPa": {"HSE06": -7, "DD-r²SCAN": -7, "r²SCAN": -7}}], "agreement_of_the_methods": "Each of the defect's volumes and slopes has 3 methods. Of the 16 that aren't close to zero, they agree on every sign, and their range is a median 4% of the largest size. They agree on the order of the charges' volumes.", "series_in_HSE06": {"hydrostatic_pressure": {"volume_change_%": [-1.5, 0.0, 1.5], "pressure_GPa": [3.59, 0.0, -3.38], "band_gap_eV": [2.214, 2.224, 2.232], "charge_0": {"change_in_formation_energy_meV": [181, 0, -181], "mean_distance_from_B_to_its_3_nearest_Si_Å": [1.918, 1.926, 1.935], "mean_distance_from_Al_to_its_3_nearest_C_Å": [1.921, 1.929, 1.937]}, "charge_-1": {"change_in_formation_energy_meV": [185, 0, -184], "mean_distance_from_B_to_its_3_nearest_Si_Å": [1.9, 1.909, 1.918], "mean_distance_from_Al_to_its_3_nearest_C_Å": [1.948, 1.958, 1.968]}, "charge_-2": {"change_in_formation_energy_meV": [201, 0, -200], "mean_distance_from_B_to_its_3_nearest_Si_Å": [1.865, 1.874, 1.883], "mean_distance_from_Al_to_its_3_nearest_C_Å": [1.977, 1.988, 1.999]}, "(0/-1)_above_the_valence_band_eV": [1.039, 1.035, 1.033], "(-1/-2)_above_the_valence_band_eV": [2.063, 2.047, 2.032]}, "biaxial_strain_on_(0 0 1)_unless_another_is_named": {"strain_%": [-2.0, -1.0, 0.0, 1.0, 2.0], "stress_GPa": [-9.89, -4.78, 0.0, 4.47, 8.65], "volume_change_per_unit_strain": 1.33, "band_gap_eV": [2.02, 2.123, 2.224, 2.052, 1.89], "rise_of_the_valence_top_beyond_its_mean_slope_meV": [89, 42, 0, 77, 153], "what_spin–orbit_coupling_would_add_to_that_rise_meV": [-1, -1, 0, -5, -6], "charge_0": {"change_in_formation_energy_meV": [238, 142, 0, -175, -372], "mean_distance_from_B_to_its_3_nearest_Si_Å": [1.913, 1.919, 1.926, 1.934, 1.942], "mean_distance_from_Al_to_its_3_nearest_C_Å": [1.919, 1.923, 1.929, 1.936, 1.945]}, "charge_-1": {"change_in_formation_energy_meV": [207, 114, 0, -247, -502], "mean_distance_from_B_to_its_3_nearest_Si_Å": [1.893, 1.901, 1.909, 1.917, 1.925], "mean_distance_from_Al_to_its_3_nearest_C_Å": [1.942, 1.95, 1.958, 1.967, 1.976]}, "charge_-2": {"change_in_formation_energy_meV": [169, 92, 0, -335, -668], "mean_distance_from_B_to_its_3_nearest_Si_Å": [1.859, 1.866, 1.874, 1.882, 1.89], "mean_distance_from_Al_to_its_3_nearest_C_Å": [1.969, 1.978, 1.988, 1.998, 2.008]}, "(0/-1)_above_the_valence_band_eV": [1.004, 1.008, 1.035, 0.963, 0.905], "(-1/-2)_above_the_valence_band_eV": [2.009, 2.025, 2.047, 1.959, 1.881]}, "uniaxial_stress_along_[1 1 0]_unless_another_is_named": {"strain_%": [-1.0, 0.0, 1.0], "stress_GPa": [-5.02, 0.0, 4.76], "volume_change_per_unit_strain": 0.7, "band_gap_eV": [2.122, 2.224, 2.128], "rise_of_the_valence_top_beyond_its_mean_slope_meV": [70, 0, 40], "what_spin–orbit_coupling_would_add_to_that_rise_meV": [-6, 0, -4], "charge_0": {"direction": ["[1 -1 0]", null, "[1 1 0]"], "change_in_formation_energy_meV": [20, 0, -130], "mean_distance_from_B_to_its_3_nearest_Si_Å": [1.925, 1.926, 1.933], "mean_distance_from_Al_to_its_3_nearest_C_Å": [1.929, 1.929, 1.935]}, "charge_-1": {"direction": ["[1 -1 0]", null, "[1 1 0]"], "change_in_formation_energy_meV": [-19, 0, -154], "mean_distance_from_B_to_its_3_nearest_Si_Å": [1.906, 1.909, 1.915], "mean_distance_from_Al_to_its_3_nearest_C_Å": [1.955, 1.958, 1.964]}, "charge_-2": {"direction": ["[1 -1 0]", null, "[1 1 0]"], "change_in_formation_energy_meV": [-50, 0, -179], "mean_distance_from_B_to_its_3_nearest_Si_Å": [1.871, 1.874, 1.879], "mean_distance_from_Al_to_its_3_nearest_C_Å": [1.984, 1.988, 1.995]}, "(0/-1)_above_the_valence_band_eV": [0.997, 1.035, 1.011], "(-1/-2)_above_the_valence_band_eV": [2.016, 2.047, 2.023]}}, "run_times": ["HSE06 relaxation and search for lower states of the perfect supercell, in the DFT code (256 atoms): 32 s on one H200.", "HSE06 relaxation and search for lower states, in the DFT code, 3 runs (256 atoms): 30 to 42 s each on one H100.", "HSE06 relaxations and searches for lower states under strain of the perfect supercell, in the DFT code, 3 runs (256 atoms): 43 to 71 s each on one H200.", "HSE06 relaxations and searches for lower states under strain of the perfect supercell, in the DFT code (256 atoms): 48 s on one H100.", "HSE06 relaxations and searches for lower states under strain, in the DFT code, 3 runs (256 atoms): 169 to 203 s each on one H100.", "DD-r²SCAN relaxation and search for lower states of the perfect supercell, in the DFT code (256 atoms): 35 s on one H200.", "DD-r²SCAN relaxation and search for lower states, in the DFT code, 3 runs (256 atoms): 33 to 59 s each on one H100.", "r²SCAN relaxation and search for lower states of the perfect supercell, in the DFT code (256 atoms): 128 s on 8 vCPUs (AMD EPYC).", "r²SCAN relaxation and search for lower states, in the DFT code, 3 runs (256 atoms): 200 to 330 s each on 8 vCPUs (AMD EPYC 9755, Intel Xeon)."]}